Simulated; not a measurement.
{"series": "Local modes of Ga_Al–H_i in θ-Al₂O₃, by charge", "what_changes": "the charge", "about": "These values are gathered from the members' own records, and the series may have further members that aren't given here. A pair of members is compared in the methods that have both. The methods disagree on it if two put it in opposite orders, each by more than any stated margin, and it's otherwise too close to tell if one is within that margin. Signs are counted likewise. A percentage is null where the mean size is within the margin. Agreement between methods doesn't show that they're right.", "quantities": [{"quantity": "the harmonic wavenumber of the highest local vibrational mode of the defect's light atoms and their neighbours, in cm⁻¹", "methods_and_checks": ["Plane-wave PAW DFT in VASP, by finite displacements, in cells of 64 to 224 sites. Each method relaxes the defect itself, on one fixed lattice. A mode counts as local only outside the host's phonon bands, so a defect with none may still vibrate faster than one whose mode lies in a gap between them. Another method's value is for the mode that is highest in r²SCAN, though it may not be that method's own highest. It's r²SCAN's value times their ratio, which may be from a smaller cell or fewer k-points. A small v is a vacancy. For modes of H, r²SCAN passed a check against 43 measured lines, mostly stretches, in Si, Ge, III–V and II–VI compounds and oxides. Taking the anharmonic fundamental where one is given, it was 3.3% off on average and 12% at worst, and its changes between defects in one host were 15% off, with the right sign in all 61 that were over 3%. Ten of those stretches have only a harmonic value, which was 5% too high on average. With the same anharmonic shifts, HSE06 was about 4% off (mostly too high), PBEsol 6% (mostly too low) and RPBE 3%."], "members": [{"member": "-1", "note": "In r²SCAN it lies 117% above the host's phonon bands. The light atom with the largest share is H (98%), which is nearest to Al at 1.61 Å and Al at 1.61 Å.", "r²SCAN": 2072.0, "HSE06": 2039.0, "PBEsol": 1985.0, "RPBE": 2041.0}, {"member": "+1", "note": "In r²SCAN it lies 86% above the host's phonon bands. The light atom with the largest share is H (88%), which is nearest to O at 1.09 Å and O at 1.34 Å.", "r²SCAN": 1774.0, "HSE06": 1901.0, "PBEsol": 1419.0, "RPBE": 1773.0}], "agreement": {"margin": 10.0, "all methods": {"on_each_member's_sign": {"agree": 2, "disagree": 0}, "on_each_pair's_order": {"agree": 1, "disagree": 0}}, "HSE06 against r²SCAN": {"on_each_member's_sign": {"agree": 2, "disagree": 0}, "on_each_pair's_order": {"agree": 1, "disagree": 0}, "mean_difference": 47.0, "mean_absolute_difference_as_percent_of_the_mean_size": 4.2, "mean_absolute_difference_in_changes_between_members_as_percent_of_their_mean_size": 53.7}, "PBEsol against r²SCAN": {"on_each_member's_sign": {"agree": 2, "disagree": 0}, "on_each_pair's_order": {"agree": 1, "disagree": 0}, "mean_difference": -221.0, "mean_absolute_difference_as_percent_of_the_mean_size": 11.5, "mean_absolute_difference_in_changes_between_members_as_percent_of_their_mean_size": 89.9}, "RPBE against r²SCAN": {"on_each_member's_sign": {"agree": 2, "disagree": 0}, "on_each_pair's_order": {"agree": 1, "disagree": 0}, "mean_difference": -16.0, "mean_absolute_difference_as_percent_of_the_mean_size": 0.8, "mean_absolute_difference_in_changes_between_members_as_percent_of_their_mean_size": 10.1}}}]}